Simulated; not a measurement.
{"reaction": "RuF5 + SiH4 → Ru(SiH3)F4 + HF", "what": "Silylation in the gas: the SiH3 of SiH4 takes the place of F on Ru, and that leaves with its H.", "about": "One reaction of two uncharged molecules in the gas. The first is a precursor for atomic layer or chemical vapour deposition, a fragment of one or the product of its earlier exchanges, and the other a co-reactant, etchant, by-product or radical that it may meet. Such reactions run where doses overlap, and are only analogues of those on a surface. The reaction was listed by rule, so the same pair may react faster in another way, and its molecules may never have been made. Each is taken as a monomer, though some, such as BH3 and many of Al's, dimerise. Formulas show which atoms are joined, and no multiple bonds.", "method": {"program": "PySCF 2.15.1, in Gaussian basis sets with density fitting. Elements beyond Kr have scalar-relativistic core potentials, and lighter ones no relativity.", "search": "The learned potential OrbMol-v2 searched each molecule's shapes, conformers and spins. It sought the path from random guesses with the bonds half made, and by drawing the free molecules together, and followed each saddle down on both sides. Isomers of one complex are taken to interconvert freely.", "structures": "The lowest few forms of each molecule and the lowest path's saddles were relaxed in ωB97X-D3(BJ), in def2-TZVP with def2-SVP on C and H. So were that path's intermediates, and the reactants' complex and the deepest one where the potential binds them by over 34 kJ/mol, in one whole spin. That functional also gave the harmonic vibrations (by finite differences), the dipoles, the Mayer bond orders and the Hirshfeld charges, whose free atoms are spherical, spin-restricted Hartree–Fock ones.", "energies": "Single points on those structures in def2-TZVPD, with no counterpoise correction. ωB97M-V is the main method, and each molecule has the spin that is lowest in it. Open shells are unrestricted, and so is a singlet saddle, pair's complex or molecule with a partly filled d shell, where ωB97X-D3(BJ) finds that lower. Those states were tested for stability only in that functional, from which the others start. The d⁰ molecules of Cr, Ru and Os were tested too, unless a doubt says otherwise, but are taken as open shells only where all four functionals prefer that by 8 kJ/mol or more, since exact exchange favours it. Other singlet molecules are restricted and untested. r²SCAN has no exact exchange, and usually puts barriers too low. Spin–orbit coupling is left out, but for the levels of free O, OH and halogen atoms, which are from separate first-order PBE0 runs in our DFT code.", "thermal_terms": "Ideal gases at 1 bar, of rigid rotors with unscaled harmonic vibrations, each in one conformer. The entropy of modes under about 100 cm⁻¹ is damped by Grimme's formula. All the methods share these terms."}, "known_errors": ["Against measurements on small molecules, ωB97M-V missed three of our five marks. Its reaction enthalpies are off by 7 kJ/mol on average (8%) in 27 cases with no transition metal, which passed, and by 20 (24%) in 14 with one, which missed. Its 16 rates of abstraction are off threefold on average, which passed. Its 12 other rates are off twentyfold, and their changes between like cases by 106%, which missed. The worst are its only two of transition metals: Ti(NMe2)4 with NH3 is ten million times too slow, for no known reason, and Fe(CO)4 with H2, which changes spin, 20,000 times too fast. Its 20 activation energies are off by 7 kJ/mol (42%), which missed. In that order CCSD(T), which lacks that Ti case, is off by 6%, 16%, elevenfold, eightfold and 21%. Four more cases have no calculated rate. Nearly all the rates are of silanes and germanes, and none is of Mo, W, Ru, Rh or Ir, nor of an exchange between centres, a silylation, an addition to an oxo or a transfer of O.", "In 47 random cases with a rate, most of them small, a separate search from other random starts gave one over ten times higher in 1 (2%), by 300,000 times, and over ten times lower in 2.", "DFT refines only the potential's lowest saddle for a stage, unless that fails. "], "molecules": {"RuF5": {"spin": "quartet", "reacting_bonds": ["Ru–F 1.83 Å, order 0.89"], "charges_e": ["Ru +1.02"], "dipole_D": 0.68, "symmetry_number": 4}, "SiH4": {"spin": "singlet", "reacting_bonds": ["H–Si 1.48 Å, order 0.96"], "dipole_D": 0.0, "symmetry_number": 12}, "Ru(SiH3)F4": {"search": "This form is from a further search, which tried other starts in this spin. It's 66 kJ/mol under the first search's in ωB97M-V, from which the path was sought.", "spin": "quartet", "other_spins_over_it_kJ_mol": {"doublet, as one determinant that mixes spins (⟨S²⟩ is 1.61 in ωB97M-V), so the pure spin's gap can be far from this": {"ωB97M-V": 66.4, "PW6B95-D3(BJ)": 57.9, "PBE0-D3(BJ)": 60.9, "r²SCAN-D4": 65.0}}, "reacting_bonds": ["Ru–Si 2.43 Å, order 0.83"], "charges_e": ["Ru +0.76"], "dipole_D": 3.1, "symmetry_number": 4}, "HF": {"spin": "singlet", "reacting_bonds": ["H–F 0.93 Å, order 0.97"], "dipole_D": 1.9, "symmetry_number": 1}}, "reaction_enthalpy_at_298_K_kJ_mol": {"ωB97M-V": -186.6, "PW6B95-D3(BJ)": -175.6, "PBE0-D3(BJ)": -172.9, "r²SCAN-D4": -134.0, "range": "52.6 kJ/mol, 31% of their mean size", "signs": "agree"}, "of_which_zero_point_kJ_mol": 1.6, "reaction_entropy_at_298_K_J_mol_K": 12.5, "ωB97M-V_reaction_free_energy_at_1_bar_kJ_mol": {"100 °C": -190.7, "200 °C": -191.4, "300 °C": -192.2, "400 °C": -193.0}, "paths": [{"whole_spin": "quartet", "tries": 240, "path": "None was found, which doesn't show that the reaction is slow.", "lowest_complexes_found": [{"what": "the reactants' complex", "enthalpy_over_the_free_reactants_at_298_K_kJ_mol": {"ωB97M-V": -68.7, "PW6B95-D3(BJ)": -69.4, "PBE0-D3(BJ)": -69.1, "r²SCAN-D4": -73.8, "range": "5.1 kJ/mol, 7% of their mean size", "signs": "agree"}, "entropy_at_298_K_J_mol_K": -133.4, "parting": ["Ru–F 1.83 Å, order 0.88", "H–Si 1.55 Å, order 0.57"], "forming": ["Ru–Si 3.02 Å, order 0.22", "H–F 2.39 Å, order 0.00"], "other_bonds_between_the_two": ["Ru–H 1.83 Å, order 0.35"], "charge_on_the_first_reactants_atoms_e": -0.21, "spin_on_them": 3.01}]}], "doubts": ["Some of these results are doubtful; see the notes after them."], "notes_on_the_results": {"doubts": ["In ωB97X-D3(BJ) Ru(SiH3)F4 has a quartet form at least 112 kJ/mol lower, in which a new F–Si bond has formed, so it may not last."]}, "run_times": ["search over shapes, conformers and spins, with the learned potential OrbMol-v2, 4 runs (2 to 9 atoms): 12 to 32 s each on 4 vCPUs (AMD EPYC, Intel Xeon).", "ωB97X-D3(BJ) relaxations and vibrations, and single points in four functionals, in PySCF (6 atoms): 4,537 s on 16 vCPUs (AMD EPYC).", "ωB97X-D3(BJ) relaxations and vibrations, and single points in four functionals, in PySCF, 2 runs (2 to 5 atoms): 10 to 24 s each on 4 vCPUs (AMD EPYC).", "ωB97X-D3(BJ) relaxations and vibrations, and single points in four functionals, in PySCF, 2 runs (9 atoms): 896 to 1,382 s each on 8 vCPUs (AMD EPYC, Intel Xeon).", "search for a reaction's path, with the learned potential OrbMol-v2, 4 runs (11 atoms): 212 to 487 s each on 16 vCPUs (AMD EPYC, Intel Xeon).", "ωB97X-D3(BJ) relaxation of a complex, its vibrations, and single points in four functionals, in PySCF (11 atoms): 1,615 s on 8 vCPUs (AMD EPYC)."]}